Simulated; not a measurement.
{"formula": "IrPdSn2", "space_group": "Pmc2_1", "property": "plasma frequency and Fermi velocity", "method": {"name": "r²SCAN", "program": "The DFT code and BoltzTraP2 26.3.1", "known_error": "In our tests on 28 metals, its plasma frequencies missed the measured ones by 13% in the median and were mostly too high, most of all in the magnets Fe and FeSn, at 1.7 and 2.6 times the measured."}, "notes": ["BoltzTraP2 interpolated the bands from 564 irreducible k-points. The sums over the Fermi surface are at 300 K, without spin–orbit coupling. The plasma frequency is Drude's, unscreened. All electrons are taken to have one mean free path λ, which isn't calculated. Correlations that make electrons heavier are left out."], "structure": {"cell": {"a": 4.005, "b": 6.708, "c": 5.771}, "sites": [["Ir", "2a", 0, 0.0314, 0], ["Pd", "2b", 0.5, 0.4595, 0.0122], ["Sn", "2a", 0, 0.3327, 0.3002], ["Sn", "2b", 0.5, 0.1554, 0.7147]], "relaxed_in": "r²SCAN", "starting_structure": "a guess, made by putting other elements into another crystal's structure, and relaxing or resizing it with learned potentials"}, "values": {"plasma_frequency_eV": 4.18, "rms_fermi_velocity_1e5_m_per_s": 7.14, "resistivity_times_mean_free_path_1e-16_ohm_m2": 21.2, "lowest_plasma_frequency_eV": 3.28, "highest_plasma_frequency_eV": 5.14, "resistivity_times_mean_free_path_along_best_axis_1e-16_ohm_m2": 15.3, "resistivity_times_mean_free_path_along_worst_axis_1e-16_ohm_m2": 33.2}, "ground_state": {"method": "r²SCAN", "program": "dft", "energy_above_hull_meV_per_atom": 0, "magnetic_order": "none"}, "notes_on_the_results": {"notes": ["The plasma frequency is 5.14 eV along a, 3.89 along b and 3.28 along c, with a root mean square of 4.18. On their own k-mesh, these sums have 0.25 states per eV and atom at the Fermi level.", "The resistivity times λ is 15.3 × 10⁻¹⁶ Ω m² along a, 21.7 along b and 33.2 along c, with a harmonic mean of 21.2."]}, "run_times": {"this_property": ["r²SCAN single point with band energies (8 atoms, 280 k-points, bands at 96 k-points): 29 s on 4 vCPUs (AMD EPYC).", "r²SCAN single point with band energies, 4 runs (8 atoms, 280 k-points): from 14 s (bands at 236 k-points) to 22 s (bands at 320 k-points) on 16 vCPUs (AMD EPYC), summing to 79 s.", "BoltzTraP2, band interpolation and Boltzmann transport, 3 runs (8 atoms, 6 bands): from 5 s (96 irreducible k-points) to 7 s (564 irreducible k-points) on 4 vCPUs (AMD EPYC), summing to 19 s.", "Together these used 24 vCPU-minutes."]}}